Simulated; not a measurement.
{"material": "P-3m1 Ta₂C(0001) on 6H SiC(0001)B", "family": "metals on semiconductors and insulators", "design": {"substrate": "SiC 6H", "film": "Ta2C", "fit": 1}, "method": "One abrupt interface between two stoichiometric slabs in vacuum, at 0 K, with the film strained to the substrate. Indices are on the axes of each space group's standard setting. Each crystal was relaxed beforehand in r²SCAN+rVV10 in VASP. The learned potential PET-MAD ranked its faces and endings, and with D3 chose the arrangement, and but for magnetic metals and some other magnets set the film's thinning and inner displacements and each slab's far face, which DFT holds as they are. r²SCAN+rVV10 in our DFT code (PAW, 480 eV, dipole correction) relaxed up to 6 Å on each side of the interface, and the same atoms of each slab alone, for up to three pairs of endings. The values are those of the pair with the highest work of separation less the cost of its two cuts, which is the potential's less what the bare slabs gain in DFT. Band edges are those of the unstrained bulk crystals in HSE06, plus any spin–orbit shift from r²SCAN in VASP, lined up by the atoms' potentials in each slab's middle, and followed to the interface along any field there.", "check_against_measurements": {"summary": "The barriers were compared with published measurements on 249 pairs, whatever face was measured and with a pair's two barriers related by its measured gap, and were 0.45 eV off for electrons and 0.53 for holes (root mean square), with the largest misses on wide gaps. Their differences between two substrates under one metal beat predicting none, though for electrons only narrowly without the gaps of over 5 eV, but those between two metals on one substrate didn't: they were 0.44 eV off against 0.38, though 70% of those measured at 0.2 eV or more had the right sign. The works were compared with those of 62 pairs, mostly from liquid drops on ceramics or glass and then raised by 28% (the median by which the solid metals' calculated surface energies exceed their liquids' measured surface tensions), and were 0.76 J/m² too high on average, most of all on nitrides, SiC and diamond, and their differences were worse than predicting none (1.04 against 0.54 J/m²). The dipole is unchecked. Where two metals' barriers were calculated to differ by 0.65 eV or more, the measured difference was typically a third of that, so a ranking of metals is the calculation's, and may not hold in real contacts. The 25 electron barriers that were calculated at 0.6 eV or less, with 1.5 eV or more for holes, were 0.5 eV too low on average. About a fifth of the library was added after this comparison: most of its magnets, ordered alloys and semimetals, every crystal of over 24 atoms, and those with Pr, Nd or a noble gas. Eleven electron barriers with those metals, seven of them Cr's, were then 0.77 eV off, or 0.43 without Cr on BN, which was 2.2 eV too low. Three more were stopped unfinished.", "properties": {"electron barrier": {"bar": "missed, with an error in a change of substrate of 0.63 eV, against a bar of 0.40 and 1.31 for predicting no change", "least_change_taken_as_resolved": "0.65 eV"}, "hole barrier": {"bar": "missed, with an error in a change of substrate of 0.80 eV, against a bar of 0.40 and 1.71 for predicting no change", "least_change_taken_as_resolved": "0.8 eV"}}, "failed": {"a barrier's change between two metals on one substrate": "an error of 0.44 eV, against a bar of 0.40 and 0.38 for predicting no change", "work of separation": "an error in a change of 1.04 J/m², against a bar of 0.45 and 0.54 for predicting no change"}}, "known_limit": "Against measurements of liquid metals on crystals with a gap, this method's works of separation did worse than predicting no change. They are those of ideal, clean faces, and can be many times the measured ones, above all on diamond, SiC and nitrides.", "warnings": ["Nothing tests how far the two crystals would react in time, or whether this interface could be grown. Other faces, endings or oxygen contents can give very different values."], "caution": "Some of these results are doubtful; see the notes after them.", "substrate": {"formula": "SiC", "space_group": "P6_3mc (6H)", "lattice_lengths_A": [3.074, 3.074, 15.086], "face": "(0001)B", "cells_in_the_ending": 4, "outer_planes_before_relaxing": "C₃, Si₄ at 0.6 Å, C₄ at 2.5 Å", "on_the_relaxed_bare_face": "each element's outermost atom lies at a depth of 0.0 Å for C and 0.5 Å for Si", "hse06_gap_eV": 2.91, "r2scan_rvv10_gap_without_spin_orbit_coupling_eV": 2.36, "spin_orbit_coupling_included": false, "bare_ionisation_energy_eV": 7.38, "bare_electron_affinity_eV": 4.46}, "film": {"formula": "Ta2C", "space_group": "P-3m1", "lattice_lengths_A": [3.103, 3.103, 4.935], "face": "(0001)", "cells_in_the_ending": 1, "outer_planes_before_relaxing": "Ta, C at 1.3 Å, Ta at 2.5 Å", "on_the_relaxed_bare_face": "each element's outermost atom lies at a depth of 0.0 Å for Ta and 1.2 Å for C", "note": "The lattice lengths are the unstrained crystal's, and the bare levels the strained film's.", "bare_work_function_eV": 5.06}, "fit": "4 cells of Ta₂C(0001) on 4 of SiC(0001)B, with [2-1-10] along [11-20], in 32.7 Å² and 108 atoms; the film is strained by −0.9% and −0.9% in the plane and +0.8% along its normal", "values": {"electron_barrier_eV": 0.68, "hole_barrier_eV": 2.24, "work_of_separation_J_per_m2": 5.63, "shortest_distance_across_A": 2.35, "interface_dipole_eV": -0.08}, "standard_errors": {"electron_barrier_eV": 0.05, "hole_barrier_eV": 0.05, "interface_dipole_eV": 0.05}, "definitions": {"electron_barrier_eV": "The substrate's conduction edge less the Fermi level.", "hole_barrier_eV": "The Fermi level less the substrate's valence edge.", "work_of_separation_J_per_m2": "The energy to part the interface into two relaxed slabs, with the film still strained.", "shortest_distance_across_A": "The shortest distance between an atom of the substrate and one of the film.", "interface_dipole_eV": "How far joining raises the film's levels against the substrate's, from where a common vacuum level puts them.", "standard_errors": "Rough allowances for tied endings, a field in a slab, charge in r²SCAN's bands or a semimetal's gap on the k-mesh. They aren't statistical, and leave out the method's own error."}, "search": ["the learned potential PET-MAD, with D3's dispersion, relaxed 48 placings of 3 pairs of endings, and has a work of separation of 5.96 J/m² for this one", "SiC(0001)B is made neutral by a partly filled outer plane, and ends, before relaxing and in 4 cells of its face, in C₃, Si₄ at 0.6 Å, C₄ at 2.5 Å", "Ta₂C ends, before relaxing and in one cell of its face, in Ta, C at 1.3 Å, Ta at 2.5 Å"], "other_endings": [], "bonding": "shortest distance across 2.35 Å (Ta–C, the film's atom first); contacts within 1.17 times their covalent radii and 0.7 Å of both atoms' shortest: Ta–C 27.5 per nm² at 2.35–2.42 Å, Ta–Si 36.7 per nm² at 2.71–2.86 Å", "structure": {"cell_A": [[6.149, 0.0, 0.0], [-3.074, 5.325, 0.0], [0.0, 0.0, 50.4]], "symbols": "C Si Si Si Si C C C C Si Si Si Si C C C C Si Si Si Si C C C C Si Si Si Si C C C C Si Si Si Si C C C C Si Si Si Si C C C C Si Si Si Si C C C C Si Si Si Si C C C C Si Si Si Si C C C Ta C Ta Ta C Ta Ta C Ta Ta C Ta Ta C Ta Ta C Ta Ta C Ta Ta C Ta Ta C Ta Ta C Ta Ta C Ta Ta C Ta", "substrate_atoms": 72, "positions_from_the_learned_potential_A": [[-1.54, 4.44, 7.4], [4.61, 0.89, 8.04], [3.13, 3.59, 8.29], [1.54, 0.82, 8.29], [-0.06, 3.59, 8.3], [1.54, 4.45, 8.75], [3.09, 1.77, 8.75], [-1.54, 4.44, 9.11], [-0.01, 1.77, 8.75], [1.54, 4.44, 10.72], [3.08, 1.77, 10.72], [-1.54, 4.44, 10.89], [-0.01, 1.77, 10.73], [6.13, 0.01, 11.38], [4.61, 2.64, 11.38], [3.09, 0.01, 11.38], [1.54, 2.66, 11.33], [0.0, 0.0, 13.27], [-1.54, 2.66, 13.27], [3.07, -0.0, 13.27], [1.54, 2.66, 13.27], [1.54, 4.44, 13.9], [3.07, 1.77, 13.9], [-1.54, 4.44, 13.9], [-0.0, 1.77, 13.9], [1.54, 4.44, 15.79], [3.07, 1.77, 15.79], [-1.54, 4.44, 15.79], [-0.0, 1.77, 15.79], [4.61, 0.89, 16.41], [3.07, 3.55, 16.41], [1.54, 0.89, 16.41], [-0.0, 3.55, 16.41], [4.61, 0.89, 18.3], [3.07, 3.55, 18.3], [1.54, 0.89, 18.3], [-0.0, 3.55, 18.3], [0.0, 0.0, 18.92], [-1.54, 2.66, 18.92], [3.07, -0.0, 18.92], [1.54, 2.66, 18.92], [0.0, 0.0, 20.81], [-1.54, 2.66, 20.81], [3.07, -0.0, 20.81], [1.54, 2.66, 20.81], [4.61, 0.89, 21.44], [3.07, 3.55, 21.44], [1.54, 0.89, 21.44], [-0.0, 3.55, 21.44], [4.61, 0.89, 23.33], [3.07, 3.55, 23.33], [1.54, 0.89, 23.33], [-0.0, 3.55, 23.33], [1.54, 4.44, 23.96], [3.07, 1.77, 23.96], [-1.54, 4.44, 23.96], [0.0, 1.77, 23.96], [1.54, 4.44, 25.82], [3.07, 1.77, 25.83], [-1.54, 4.44, 25.83], [0.0, 1.77, 25.83], [3.06, 5.31, 26.47], [4.61, 2.66, 26.42], [0.01, 5.31, 26.47], [1.54, 2.68, 26.47], [3.03, 5.3, 28.35], [-1.54, 2.66, 28.26], [0.05, 5.3, 28.35], [1.54, 2.72, 28.34], [3.08, 1.78, 28.94], [-1.54, 4.43, 28.94], [-0.0, 1.78, 28.94], [0.0, 0.01, 43.0], [0.0, 1.78, 41.71], [1.54, 0.89, 40.45], [6.15, 0.0, 38.03], [-0.0, 1.78, 36.76], [1.54, 0.89, 35.5], [3.07, 5.32, 33.11], [0.01, 1.77, 31.84], [1.54, 0.89, 30.57], [3.07, 0.01, 43.0], [3.08, 1.78, 41.71], [4.62, 0.89, 40.45], [3.07, 0.0, 38.03], [3.07, 1.78, 36.76], [4.61, 0.89, 35.5], [0.0, 5.32, 33.1], [3.06, 1.77, 31.84], [4.61, 0.88, 30.52], [-1.54, 2.67, 43.0], [-1.53, 4.44, 41.71], [0.0, 3.55, 40.45], [4.61, 2.66, 38.03], [-1.54, 4.44, 36.76], [-0.0, 3.55, 35.5], [4.61, 2.66, 33.05], [-1.54, 4.45, 31.84], [0.01, 3.56, 30.52], [1.54, 2.67, 43.0], [1.54, 4.44, 41.71], [3.08, 3.55, 40.45], [1.54, 2.66, 38.03], [1.54, 4.44, 36.76], [3.07, 3.55, 35.5], [1.54, 2.67, 33.11], [1.54, 4.44, 31.8], [3.07, 3.56, 30.52]], "relaxed_positions_A": [[-1.54, 4.44, 7.4], [4.61, 0.89, 8.04], [3.13, 3.59, 8.29], [1.54, 0.82, 8.29], [-0.06, 3.59, 8.3], [1.54, 4.45, 8.75], [3.09, 1.77, 8.75], [-1.54, 4.44, 9.11], [-0.01, 1.77, 8.75], [1.54, 4.44, 10.72], [3.08, 1.77, 10.72], [-1.54, 4.44, 10.89], [-0.01, 1.77, 10.73], [6.13, 0.01, 11.38], [4.61, 2.64, 11.38], [3.09, 0.01, 11.38], [1.54, 2.66, 11.33], [0.0, 0.0, 13.27], [-1.54, 2.66, 13.27], [3.07, 0.0, 13.27], [1.54, 2.66, 13.27], [1.54, 4.44, 13.9], [3.07, 1.77, 13.9], [-1.54, 4.44, 13.9], [0.0, 1.77, 13.9], [1.54, 4.44, 15.79], [3.07, 1.77, 15.79], [-1.54, 4.44, 15.79], [0.0, 1.77, 15.79], [4.61, 0.89, 16.41], [3.07, 3.55, 16.41], [1.54, 0.89, 16.41], [0.0, 3.55, 16.41], [4.61, 0.89, 18.3], [3.07, 3.55, 18.3], [1.54, 0.89, 18.3], [0.0, 3.55, 18.3], [0.0, 0.0, 18.92], [-1.54, 2.66, 18.92], [3.07, 0.0, 18.92], [1.54, 2.66, 18.92], [0.0, 0.0, 20.81], [-1.54, 2.66, 20.81], [3.07, 0.0, 20.81], [1.54, 2.66, 20.81], [4.61, 0.89, 21.44], [3.07, 3.55, 21.44], [1.54, 0.89, 21.44], [0.0, 3.55, 21.44], [4.61, 0.89, 23.33], [3.07, 3.55, 23.33], [1.54, 0.89, 23.33], [0.0, 3.55, 23.33], [1.54, 4.44, 23.94], [3.07, 1.77, 23.96], [-1.54, 4.44, 23.96], [0.0, 1.77, 23.96], [1.54, 4.44, 25.83], [3.06, 1.77, 25.85], [-1.54, 4.45, 25.85], [0.01, 1.77, 25.85], [3.06, 5.32, 26.47], [4.61, 2.66, 26.4], [0.02, 5.32, 26.48], [1.54, 2.68, 26.47], [2.98, 5.27, 28.4], [-1.54, 2.66, 28.24], [0.09, 5.27, 28.4], [1.54, 2.77, 28.39], [3.1, 1.79, 28.93], [-1.54, 4.41, 28.93], [-0.02, 1.79, 28.93], [0.01, 0.0, 42.98], [0.01, 1.78, 41.7], [1.55, 0.89, 40.43], [6.16, -0.0, 38.01], [0.01, 1.77, 36.74], [1.54, 0.88, 35.48], [3.08, 5.32, 33.06], [0.03, 1.76, 31.83], [1.54, 0.89, 30.55], [3.08, 0.0, 42.98], [3.08, 1.78, 41.7], [4.62, 0.89, 40.43], [3.08, -0.0, 38.01], [3.08, 1.77, 36.74], [4.62, 0.88, 35.48], [0.01, 5.32, 33.06], [3.05, 1.76, 31.83], [4.61, 0.89, 30.49], [-1.53, 2.66, 42.98], [-1.53, 4.44, 41.7], [0.01, 3.55, 40.43], [4.62, 2.66, 38.01], [-1.53, 4.43, 36.74], [0.01, 3.55, 35.48], [4.62, 2.66, 33.01], [-1.53, 4.47, 31.83], [0.0, 3.55, 30.49], [1.54, 2.66, 42.98], [1.55, 4.44, 41.7], [3.09, 3.55, 40.43], [1.54, 2.66, 38.01], [1.54, 4.43, 36.74], [3.08, 3.55, 35.48], [1.54, 2.66, 33.06], [1.54, 4.44, 31.77], [3.08, 3.55, 30.49]], "largest_force_eV_per_A": 0.074}, "notes_on_the_results": {"warnings": ["The slab of SiC carries a field, by which its levels are put 0.36 eV higher at the interface than in its middle. The values are less sure for that.", "Alone, the slab of SiC has states deep in its gap, as a face that isn't fully reconstructed does. Its bare levels, the dipole and the work may therefore be far from a real surface's, and so may the line-up where the crystals hardly bond."]}, "run_times": ["structure search with the learned potential PET-MAD and D3 (108 atoms): 534 s on 16 vCPUs (AMD EPYC).", "r²SCAN+rVV10 potentials and edges of a bulk crystal in our DFT code (12 atoms): 10 s on 16 vCPUs (AMD EPYC).", "HSE06 band edges of a bulk crystal in our DFT code (12 atoms): 13 s on 16 vCPUs (Intel Xeon).", "r²SCAN+rVV10 relaxation of a slab in our DFT code, 3 runs (36 to 108 atoms): 61 to 347 s each on 16 vCPUs (AMD EPYC).", "r²SCAN+rVV10 single point of a slab in our DFT code, 3 runs (36 to 108 atoms): 42 to 152 s each on 16 vCPUs (AMD EPYC, Intel Xeon)."]}